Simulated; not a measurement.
{"formula": "CmBO3", "space_group": "Pnma", "property": "orbital make-up of the electronic states", "method": {"name": "r²SCAN, with Löwdin's projections of the states", "program": "our DFT code", "known_error": "In our tests on 61 crystals, our DFT code and VASP agreed within 0.05 eV on a centre and 1 point on a share nine times in ten, but another choice of orbitals often changes a share by 10 to 60% of itself, and typically moves a centre by 0.1 eV, or by 0.3 for an early metal's d and 0.7 for a metal's p."}, "notes": ["Our DFT code projects the states on free atoms' orbitals, made orthogonal by Löwdin's method, and our own script averages over energy, so counts and shares are approximate.", "A shell's centre is the mean energy of the middle 80% of its filled states, over all its element's atoms, and its marks are the means around their 10% and 90% points. Its count includes its share of the bonds, so a formally empty shell has one too.", "What a shell has below the lowest energy that is counted, as in the 2s bands of N, O and F, is left out, so its count can be short.", "Energies are from the valence-band top, and states are counted down to −12 eV. A shell may have gaps between its marks, so its centre is a mean and needn't be a level. Weight in a distant band can pull a mark far out, and the centre too.", "In reality the 5f states of Cm are much changed by spin–orbit coupling and by correlation, which are left out, so their figures are only a rough guide.", "The shares of the highest filled and the lowest empty state are means over any states that are degenerate with them. Those within 0.3 eV can differ, since a flatter band nearby can outweigh that state.", "The rest of the states lies in shells that aren't named, such as most elements' outer s, or in no orbital, as between the atoms. Most metals' empty p shells aren't projected on, so their neighbours' counts and shares take in part of that weight.", "The d shell of Cm is wide enough to take in part of the neighbours' states, so its weight in the filled states can be too high.", "The remaining notes are on the crystal's structure and ground state.", "Nearly all the compounds of Cm from which the hull is built are copies of like elements' compounds, so a missing competing phase is likelier than usual.", "The gap in r²SCAN is typically 20 to 30% too narrow, by our tests.", "With spin–orbit coupling a gap in r²SCAN is usually too narrow, so it needn't be nearer the real one than the gap without.", "r²SCAN can choose the wrong magnetic order, or give one to a crystal that really has none."], "caution": "The crystal's structure or ground state is in some doubt; see the notes after the results.", "values": {"filled_shells": {"Cm 6d": {"electrons_per_atom": 1.1, "centre_eV": -4.05, "lower_mark_eV": -6.6, "upper_mark_eV": -1.9}, "Cm 5f": {"electrons_per_atom": 7.1, "centre_eV": -1.38, "lower_mark_eV": -2.6, "upper_mark_eV": -0.9}, "B 2p": {"electrons_per_atom": 1.0, "centre_eV": -5.38, "lower_mark_eV": -6.4, "upper_mark_eV": -3.7}, "O 2p": {"electrons_per_atom": 4.8, "centre_eV": -3.64, "lower_mark_eV": -6.3, "upper_mark_eV": -1.6}}, "shares_within_0.3_eV_of_the_valence_band_top_percent": {"O 2p": 51, "Cm 5f": 47, "Cm 6d": 1, "the rest": 1}, "shares_within_0.3_eV_of_the_conduction_band_bottom_percent": {"Cm 5f": 96, "Cm 6d": 2, "O 2p": 1, "the rest": 1}, "shares_of_the_highest_filled_state_percent": {"O 2p": 57, "Cm 5f": 42, "the rest": 1}, "shares_of_the_lowest_empty_state_percent": {"Cm 5f": 90, "Cm 6d": 7, "B 2p": 1, "O 2p": 1, "the rest": 2}}, "structure": {"cell": {"a": 5.714, "b": 5.046, "c": 8.06}, "sites": [["Cm", "4c", 0.2422, 0.25, 0.0856], ["B", "4c", 0.0816, 0.25, 0.7373], ["O", "4c", 0.0971, 0.25, 0.5684], ["O", "8d", 0.0865, 0.0157, 0.8237]], "relaxed_in": "r²SCAN", "starting_structure": "a guess, made by putting other elements into another crystal's structure, with its cell estimated from like compounds, by learned potentials and a fit to DFT's volumes"}, "ground_state": {"method": "r²SCAN", "program": "our DFT code", "energy_above_hull_meV_per_atom": 7, "magnetic_order": "antiferromagnetic"}, "notes_on_the_results": {"notes": ["The remaining notes are on the crystal's structure and ground state.", "The crystal lies 7 meV per atom above another structure of this formula, one built by analogy with a form of GdBO₃, in space group C2/c.", "In rougher runs, whose k-points may differ, another magnetic order lies only 1.0 meV per Cm above the one that is given, and has a gap in r²SCAN that is about 0.4 eV wider."]}, "run_times": {"this_property": ["Our DFT code, r²SCAN single point with density of states (20 atoms, 75 k-points, 770-point k-mesh for the density of states, spin-polarised): 2.5 min on 16 vCPUs (Intel Xeon)."]}}